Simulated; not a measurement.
{"formula": "Fr2KPbF6", "space_group": "Fm-3m", "property": "effective masses", "method": {"name": "r²SCAN without spin–orbit coupling or phonons, as the bare bands' conductivity masses, averaged over each edge's carriers at 300 K", "program": "The DFT code and BoltzTraP2 26.3.1"}, "notes": ["The distance to the next band is the least at one k-point, among the states within 0.1 eV of the edge.", "The masses are averaged over magnetic domains.", "The moments are held in their order, which a real crystal may have lost at 300 K. Another order, even of nearly the same energy, can halve or double a heavy mass.", "The remaining notes are on the crystal's structure and ground state.", "Nearly all the compounds of Fr from which the hull is built are copies of like elements' compounds, so a missing competing phase is likelier than usual.", "r²SCAN can choose the wrong magnetic order, or give one to a crystal that really has none."], "caution": "Some of these results are doubtful; see the notes after them.", "structure": {"cell": {"a": 9.593}, "sites": [["Fr", "8c", 0.25, 0.25, 0.25], ["K", "4a", 0, 0, 0], ["Pb", "4b", 0.5, 0.5, 0.5], ["F", "24e", 0.2665, 0, 0]], "relaxed_in": "r²SCAN", "starting_structure": "a guess, made by putting other elements into another crystal's structure, with its cell estimated from like compounds, by learned potentials and a fit to DFT's volumes"}, "values": {"electron_mass_mₑ": 5.8, "electron_density_of_states_mass_mₑ": 3.6, "effective_density_of_conduction_states_at_300_K_per_cm3": 1.7e+20, "distance_to_the_next_conduction_band_of_its_spin_eV": 4.43, "hole_mass_mₑ": 17, "hole_density_of_states_mass_mₑ": 15, "effective_density_of_valence_states_at_300_K_per_cm3": 1.5e+21, "distance_to_the_next_valence_band_of_its_spin_eV": 2.92}, "ground_state": {"method": "r²SCAN", "program": "dft", "energy_above_hull_meV_per_atom": 16, "magnetic_order": "antiferromagnetic", "kind_of_order_is_decided_in_this_method": false}, "notes_on_the_results": {"notes": ["The gap of these bands, 0.53 eV, is well under HSE06's, 1.40, so their edges may be other states than the real ones, or have other shapes.", "The magnetic cell is twice as large as the crystal's primitive cell. That folds the bands, so the next band can be the same one, brought from another wavevector.", "The remaining notes are on the crystal's structure and ground state.", "The magnetic order is undecided, since the lowest states are too close to rank with confidence.", "The gap depends on the order: in r²SCAN and on the same k-points, another state, with a net moment of 1.0 μB per formula unit, has a gap that is 0.30 eV narrower.", "Where a spin is spread over several atoms, as here, the gap in r²SCAN was typically about half of HSE06's in our tests.", "By the formula's charges, its Pb has a partly filled s shell, so in the real crystal those ions may split into two valences, and have no moments. In our tests the lowest forms of BaBiO₃, SrBiO₃ and BiO₂ had two Bi sites and no moments."], "on_the_method": {"known_error": "We have no test on magnets or on bands as narrow as its electrons' and holes', whose masses depend strongly on the functional, and whose real carriers often hop as small polarons."}}, "run_times": {"this_property": ["r²SCAN single point with band energies, 5 runs (20 atoms, 108 k-points, spin-polarised): from 27 s (bands at 1 k-point) to 3.8 min (bands at 320 k-points) on 16 vCPUs (Intel Xeon), summing to 10 min.", "BoltzTraP2, band interpolation and Boltzmann transport (20 atoms, 4 bands, 95 irreducible k-points): 4 s on 4 vCPUs (AMD EPYC).", "Together these used 2.8 vCPU-hours."]}}